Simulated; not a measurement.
{"formula": "Ba3Rh2IrO9", "space_group": "R-3m", "property": "magnetic ordering temperature, exchange couplings and magnons", "method": {"name": "r²SCAN linear response, with a classical Monte Carlo", "program": "The DFT code and UppASD 6.0.2"}, "notes": ["These values belong to the calculated collinear order, which may well not be the real one, and another order would have others.", "The spins are turned slightly, with all the electrons free to relax, and the energy is mapped on E = −Σ J e·e over pairs of unit vectors, so a positive J favours parallel spins.", "The Curie–Weiss temperature is much rougher than an ordering temperature, and can have the wrong sign where couplings compete.", "A coupling's neighbours are the number of such pairs that an atom of its first site has, on average.", "The values leave out spin–orbit coupling.", "The remaining notes are on the crystal's structure and ground state.", "Without a U, r²SCAN can turn an insulating oxide or halide with moments into a metal.", "r²SCAN can give a metal moments that are too large, or that the real one lacks, and can choose the wrong order."], "caution": "Some of these results are doubtful; see the notes after them.", "structure": {"cell": {"a": 5.774, "c": 21.695}, "sites": [["Ba", "3a", 0, 0, 0], ["Ba", "6c", 0, 0, 0.224], ["Rh", "6c", 0, 0, 0.3851], ["Ir", "3b", 0, 0, 0.5], ["O", "9e", 0.5, 0, 0], ["O", "18h", 0.1571, 0.8429, 0.5572]], "relaxed_in": "r²SCAN", "starting_structure": "a guess, made by putting other elements into another crystal's structure, and relaxing or resizing it with learned potentials"}, "values": {"curie_temperature_K": 36, "mean_field_temperature_K": 52, "curie_weiss_temperature_K": 52, "model_keeps_the_order": true, "magnon_bandwidth_meV": 180, "spin_wave_stiffness_meV_Å2": 220, "exchange_stiffness_pJ_per_m": 0.41, "mean_spins_with_what_they_induce_μB": {"Rh": 0.32, "Ir": 0.32}, "chief_couplings": [{"pair": "Rh–Ir", "distance_Å": 2.49, "neighbours": 1, "J_meV": 2.77}, {"pair": "Rh–Ir", "distance_Å": 5.79, "neighbours": 3, "J_meV": 0.41}, {"pair": "Rh–Ir", "distance_Å": 6.29, "neighbours": 6, "J_meV": 0.17}, {"pair": "Rh–Rh", "distance_Å": 4.02, "neighbours": 3, "J_meV": 2.72}, {"pair": "Rh–Rh", "distance_Å": 4.99, "neighbours": 1, "J_meV": -3.66}, {"pair": "Rh–Rh", "distance_Å": 7.96, "neighbours": 6, "J_meV": 0.49}, {"pair": "Ir–Ir", "distance_Å": 5.77, "neighbours": 6, "J_meV": 0.43}]}, "ground_state": {"method": "r²SCAN", "program": "dft", "energy_above_hull_meV_per_atom": 17, "magnetic_order": "ferromagnetic"}, "notes_on_the_results": {"notes": ["No d or f shell in it has a moment of over 0.25 μB, so the model takes the atoms with the largest moments for its spins. Such moments needn't act as rigid spins, so its temperatures may be far off.", "An oxide or a halide without a gap is often a false metal, whose couplings can be far from the real crystal's.", "In this calculation it is a metal.", "All of one atom's couplings add up to: Rh +13.6, Ir +12.9 meV. The model fades them out between 12 and 24 Å, and each sum is of the faded ones, though the chief couplings are given whole.", "In the model this order is stable against every small turn, so no spiral, canting or other order lies lower.", "Moments this small change their size as they turn, which the model leaves out, so the temperatures may be wrong by a factor of two or more.", "The magnons are from linear spin-wave theory without anisotropy. Their stiffness is the geometric mean of three principal values that run from 140 to 270 meV Å². The higher magnons would be broadened by the electrons' spin flips. The model holds these small moments at a fixed size, so its magnons may be far off.", "The response is on a k-mesh of 500 points, with a smearing of 0.1 eV.", "A metal's distant couplings converge slowly. In our test on 142 metals of up to 16 atoms, by the force theorem, a k-mesh 1.5 times as fine, with the couplings faded out by 36 Å, changed the mean-field temperature by a median 1%. It changed those stiffnesses and magnon speeds that we would give as values by a median 3%, and one in ten by over 14%, and it reversed the order's stability against small turns in 9 of the metals.", "The remaining notes are on the crystal's structure and ground state.", "The Rh ions lie on a symmetry axis and, by a rough count from the net moment, may have their d level partly filled. Uniform strains that split it led to no clearly lower state, but no run started from a Jahn–Teller distortion that alternates from ion to ion. So r²SCAN could have missed a gap that needs such a distortion, or an order of the orbitals or charges."]}, "run_times": {"this_property": ["r²SCAN single point (15 atoms, 108 k-points, spin-polarised, light settings): 19 s on 4 vCPUs (AMD EPYC).", "r²SCAN single point with exchange couplings (15 atoms, 500 k-points, spin-polarised): 4.3 min on 8 vCPUs (Intel Xeon).", "UppASD, classical Heisenberg Monte Carlo temperature scan with the model's ground state and spin waves (3 spins and 1,245 couplings per cell, supercells of some thousands of spins): 4.4 min on 2 vCPUs (AMD EPYC).", "Together these used 44 vCPU-minutes."]}}